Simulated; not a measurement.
{"material": "I-42d CuInS₂(110) on P4/nmm LaOF(100)", "family": "junctions of semiconductors and insulators", "design": {"substrate": "LaOF", "film": "CuInS2", "fit": 1}, "method": "One abrupt interface between two stoichiometric slabs in vacuum, at 0 K, with the film strained to the substrate. Indices are on the axes of each space group's standard setting. Each crystal was relaxed beforehand in r²SCAN+rVV10 in VASP. The learned potential PET-MAD ranked its faces and endings, and with D3 chose the arrangement, and but for magnetic metals and some other magnets set the film's thinning and inner displacements and each slab's far face, which DFT holds as they are. r²SCAN+rVV10 in our DFT code (PAW, 480 eV, dipole correction) relaxed up to 6 Å on each side of the interface, and the same atoms of each slab alone, for up to three pairs of endings. The values are those of the pair with the highest work of separation less the cost of its two cuts, which is the potential's less what the bare slabs gain in DFT. Band edges are those of the unstrained bulk crystals in HSE06, plus any spin–orbit shift from r²SCAN in VASP, lined up by the atoms' potentials in each slab's middle, and followed to the interface along any field there.", "check_against_measurements": {"summary": "The valence offsets were compared with published measurements on 103 pairs, whatever face was measured, and the conduction offsets on 40, many of them derived from measured gaps. They were 0.91 and 0.93 eV off (root mean square). Half of the valence offsets were within 0.38 eV, but 19 missed by over 1 eV, and the worst by 3.9 eV. Sorted afterwards, those with a face that is said to be made neutral by a partly filled plane, or with a warning of a field, did no better than predicting no change, and those with a gap of over 6 eV were about 1.2 eV off. The work and the dipole are unchecked. About a fifth of the library was added after this comparison: most of its magnets, ordered alloys and semimetals, every crystal of over 24 atoms, and those with Pr, Nd or a noble gas.", "properties": {"valence offset": {"bar": "missed, with a mean error in a change of 0.92 eV, against a bar of 0.35 and 1.76 for predicting no change", "least_change_taken_as_resolved": "0.95 eV"}, "conduction offset": {"bar": "missed, with a mean error in a change of 0.70 eV, against a bar of 0.35 and 1.42 for predicting no change", "least_change_taken_as_resolved": "0.95 eV"}}}, "known_limit": "Our DFT code often warns that a k-mesh, which is shifted off Γ, lacks the crystal's symmetry. For 107 bulk crystals with that warning, the HSE06 gaps were within 0.1 eV of VASP's. Its effect on the slabs is untested.", "warnings": ["Nothing tests how far the two crystals would react in time, or whether this interface could be grown. Other faces, endings or oxygen contents can give very different values."], "substrate": {"formula": "LaOF", "space_group": "P4/nmm", "lattice_lengths_A": [4.059, 4.059, 5.797], "face": "(100)", "cells_in_the_ending": 1, "outer_planes_before_relaxing": "LaOF, LaOF at 2.0 Å", "on_the_relaxed_bare_face": "each element's outermost atom lies at a depth of 0.0 Å for O, 0.1 Å for F and 0.1 Å for La", "hse06_gap_eV": 6.39, "r2scan_rvv10_gap_without_spin_orbit_coupling_eV": 5.02, "spin_orbit_coupling_included": true, "bare_ionisation_energy_eV": 5.82, "bare_electron_affinity_eV": -0.57}, "film": {"formula": "CuInS2", "space_group": "I-42d", "lattice_lengths_A": [5.497, 5.497, 11.102], "face": "(110)", "cells_in_the_ending": 1, "outer_planes_before_relaxing": "CuInS₂, CuInS₂ at 2.1 Å", "on_the_relaxed_bare_face": "each element's outermost atom lies at a depth of 0.0 Å for S, 0.7 Å for Cu and 0.7 Å for In", "note": "The lattice lengths are the unstrained crystal's, and the bare levels the strained film's.", "hse06_gap_eV": 1.19, "r2scan_rvv10_gap_without_spin_orbit_coupling_eV": 0.36, "spin_orbit_coupling_included": true, "bare_ionisation_energy_eV": 5.83, "bare_electron_affinity_eV": 4.65}, "fit": "1 cell of CuInS₂(110) on 2 of LaOF(100), with [1-1-1] along [011], in 47.1 Å² and 102 atoms; the film is strained by +4.4% and +4.4% in the plane and −3.8% along its normal", "values": {"valence_offset_eV": 2.47, "conduction_offset_eV": -2.74, "work_of_separation_J_per_m2": 1.23, "shortest_distance_across_A": 2.04, "interface_dipole_eV": 2.48, "alignment": "straddling (type I), with the lower conduction edge in CuInS₂ and the higher valence edge in CuInS₂"}, "standard_errors": {}, "definitions": {"valence_offset_eV": "The film's valence edge less the substrate's.", "conduction_offset_eV": "The film's conduction edge less the substrate's.", "work_of_separation_J_per_m2": "The energy to part the interface into two relaxed slabs, with the film still strained.", "shortest_distance_across_A": "The shortest distance between an atom of the substrate and one of the film.", "interface_dipole_eV": "How far joining raises the film's levels against the substrate's, from where a common vacuum level puts them."}, "search": ["the learned potential PET-MAD, with D3's dispersion, relaxed 32 placings, and has a work of separation of 1.22 J/m² for this one", "LaOF ends, before relaxing and in one cell of its face, in LaOF, LaOF at 2.0 Å", "CuInS₂ ends, before relaxing and in one cell of its face, in CuInS₂, CuInS₂ at 2.1 Å"], "other_endings": [], "bonding": "shortest distance across 2.04 Å (Cu–O, the film's atom first); contacts within 1.17 times their covalent radii and 0.7 Å of both atoms' shortest: Cu–O 2.1 per nm² at 2.04 Å, In–O 2.1 per nm² at 2.09 Å, S–La 4.3 per nm² at 3.03–3.11 Å", "structure": {"cell_A": [[4.059, 5.797, 0.0], [-4.059, 5.797, 0.0], [0.0, 0.0, 51.84]], "symbols": "La O F La O F La O F La O F La O F La O F La O F La O F La O F La O F La O F La O F La O F La O F La O F La O F La O F La O F S Cu In S S Cu In S S Cu In S S Cu In S S Cu In S S Cu In S S Cu In S S Cu In S S Cu In S S Cu In S S Cu In S S Cu In S", "substrate_atoms": 54, "positions_from_the_learned_potential_A": [[-2.03, 7.09, 6.63], [0.0, 0.12, 6.54], [0.01, 2.89, 6.61], [-0.0, 4.57, 8.47], [-2.03, 5.85, 8.54], [2.03, 2.91, 8.56], [-2.03, 7.05, 10.62], [-0.0, 11.59, 10.58], [0.0, 2.9, 10.59], [-0.0, 4.54, 12.63], [-2.03, 5.8, 12.63], [2.03, 2.9, 12.63], [-2.03, 7.05, 14.66], [0.0, 0.0, 14.66], [0.0, 2.9, 14.66], [-0.0, 4.54, 16.68], [-2.03, 5.8, 16.68], [2.03, 2.9, 16.68], [-2.03, 7.05, 18.7], [-0.0, 11.59, 18.74], [0.0, 2.9, 18.7], [0.01, 4.54, 20.76], [-2.01, 5.82, 20.79], [1.97, 2.9, 20.69], [-2.07, 7.08, 22.7], [-0.01, 0.04, 22.82], [0.03, 2.78, 22.55], [2.03, 7.09, 6.63], [0.0, 5.92, 6.54], [0.01, 8.69, 6.61], [-0.0, 10.37, 8.47], [2.03, 5.85, 8.54], [-2.03, 2.91, 8.56], [2.03, 7.05, 10.62], [-0.0, 5.79, 10.58], [0.0, 8.7, 10.59], [-0.0, 10.34, 12.63], [2.03, 5.8, 12.63], [-2.03, 2.9, 12.63], [2.03, 7.05, 14.66], [0.0, 5.8, 14.66], [-0.0, 8.7, 14.66], [-0.0, 10.34, 16.68], [2.03, 5.8, 16.68], [-2.03, 2.9, 16.68], [2.03, 7.05, 18.71], [-0.0, 5.79, 18.73], [-0.0, 8.69, 18.72], [-0.01, 10.34, 20.8], [2.01, 5.83, 20.79], [-1.97, 2.91, 20.7], [2.06, 7.11, 22.74], [0.01, 5.76, 22.97], [-0.02, 8.37, 22.25], [0.1, 0.75, 45.21], [-1.98, 7.54, 44.62], [1.93, 7.44, 44.59], [-0.14, 6.47, 45.3], [1.95, 3.67, 43.43], [0.07, 5.14, 43.45], [0.08, 10.73, 43.32], [-1.82, 3.69, 43.23], [0.13, 6.52, 41.54], [2.07, 7.87, 41.52], [-2.02, 7.87, 41.48], [-0.08, 0.71, 41.35], [-2.11, 3.6, 39.69], [0.03, 10.77, 39.59], [0.03, 4.95, 39.59], [2.16, 3.6, 39.49], [0.14, 0.7, 37.82], [-2.0, 7.87, 37.72], [2.06, 7.85, 37.72], [-0.08, 6.49, 37.62], [1.95, 3.6, 35.95], [0.03, 4.97, 35.85], [0.03, 10.75, 35.85], [-1.89, 3.6, 35.75], [0.14, 6.5, 34.08], [2.06, 7.87, 33.98], [-2.0, 7.85, 33.98], [-0.08, 0.7, 33.88], [-2.11, 3.6, 32.21], [0.03, 10.77, 32.11], [0.03, 4.95, 32.11], [2.16, 3.6, 32.01], [0.14, 0.7, 30.34], [-2.0, 7.87, 30.24], [2.06, 7.85, 30.24], [-0.08, 6.49, 30.14], [1.96, 3.64, 28.53], [0.01, 4.95, 28.37], [0.04, 10.78, 28.34], [-1.9, 3.59, 28.27], [0.15, 6.45, 26.57], [2.01, 7.85, 26.47], [-1.94, 7.84, 26.65], [-0.07, 0.78, 26.38], [-2.22, 3.59, 24.76], [0.05, 10.8, 24.71], [-0.04, 4.66, 24.75], [2.23, 3.64, 24.74]], "relaxed_positions_A": [[-2.03, 7.09, 6.63], [0.0, 0.12, 6.54], [0.01, 2.89, 6.61], [-0.0, 4.57, 8.47], [-2.03, 5.85, 8.54], [2.03, 2.91, 8.56], [-2.03, 7.05, 10.62], [-0.0, 11.59, 10.58], [0.0, 2.9, 10.59], [0.0, 4.54, 12.63], [-2.03, 5.8, 12.63], [2.03, 2.9, 12.63], [-2.03, 7.05, 14.66], [0.0, 0.0, 14.66], [0.0, 2.9, 14.66], [0.0, 4.54, 16.68], [-2.03, 5.8, 16.68], [2.03, 2.9, 16.68], [-2.03, 7.06, 18.7], [-0.0, 11.59, 18.74], [-0.0, 2.9, 18.69], [0.01, 4.54, 20.76], [-2.01, 5.82, 20.78], [1.96, 2.92, 20.67], [-2.06, 7.08, 22.69], [-0.01, 0.04, 22.8], [0.02, 2.78, 22.54], [2.03, 7.09, 6.63], [0.0, 5.92, 6.54], [0.01, 8.69, 6.61], [-0.0, 10.37, 8.47], [2.03, 5.85, 8.54], [-2.03, 2.91, 8.56], [2.03, 7.05, 10.62], [-0.0, 5.79, 10.58], [0.0, 8.7, 10.59], [0.0, 10.34, 12.63], [2.03, 5.8, 12.63], [-2.03, 2.9, 12.63], [2.03, 7.05, 14.66], [0.0, 5.8, 14.66], [0.0, 8.7, 14.66], [0.0, 10.34, 16.68], [2.03, 5.8, 16.68], [-2.03, 2.9, 16.68], [2.03, 7.06, 18.71], [-0.0, 5.79, 18.73], [0.0, 8.7, 18.72], [-0.01, 10.33, 20.79], [2.01, 5.83, 20.79], [-1.96, 2.92, 20.69], [2.06, 7.1, 22.74], [0.01, 5.76, 22.98], [-0.01, 8.34, 22.2], [0.11, 0.75, 45.21], [-1.97, 7.54, 44.62], [1.94, 7.44, 44.59], [-0.13, 6.47, 45.3], [1.96, 3.67, 43.43], [0.08, 5.14, 43.45], [0.09, 10.74, 43.33], [-1.81, 3.69, 43.23], [0.14, 6.52, 41.55], [2.08, 7.87, 41.53], [-2.01, 7.87, 41.48], [-0.07, 0.71, 41.35], [-2.1, 3.6, 39.7], [0.04, 10.77, 39.59], [0.04, 4.95, 39.6], [2.17, 3.6, 39.49], [0.15, 0.7, 37.83], [-1.99, 7.87, 37.72], [2.07, 7.85, 37.72], [-0.07, 6.49, 37.62], [1.96, 3.6, 35.96], [0.04, 4.97, 35.85], [0.04, 10.75, 35.86], [-1.88, 3.6, 35.75], [0.15, 6.5, 34.09], [2.07, 7.87, 33.98], [-1.99, 7.85, 33.98], [-0.07, 0.7, 33.88], [-2.1, 3.6, 32.21], [0.04, 10.77, 32.11], [0.04, 4.95, 32.11], [2.17, 3.6, 32.01], [0.15, 0.7, 30.34], [-1.99, 7.87, 30.24], [2.07, 7.85, 30.24], [-0.07, 6.49, 30.14], [1.96, 3.64, 28.52], [0.02, 4.97, 28.35], [0.05, 10.77, 28.34], [-1.89, 3.59, 28.27], [0.16, 6.44, 26.54], [2.03, 7.87, 26.46], [-1.93, 7.83, 26.64], [-0.07, 0.77, 26.38], [-2.23, 3.58, 24.73], [0.05, 10.83, 24.67], [-0.05, 4.63, 24.73], [2.23, 3.64, 24.71]], "largest_force_eV_per_A": 0.072}, "notes_on_the_results": {"warnings": ["In the slab of CuInS₂, the elements' potentials have shifted from the bulk's by amounts that differ by 0.25 eV, and their mean places its edges."]}, "run_times": ["structure search with the learned potential PET-MAD and D3 (102 atoms): 200 s on 16 vCPUs (AMD EPYC).", "r²SCAN+rVV10 potentials and edges of a bulk crystal in our DFT code, 2 runs (6 to 8 atoms): 4 to 5 s each on 16 vCPUs (AMD EPYC).", "HSE06 band edges of a bulk crystal in our DFT code, 2 runs (6 to 8 atoms): 8 to 9 s each on 16 vCPUs (AMD EPYC).", "r²SCAN+rVV10 relaxation of a slab in our DFT code, 3 runs (48 to 102 atoms): 177 to 673 s each on 16 vCPUs (Intel Xeon).", "r²SCAN+rVV10 single point of a slab in our DFT code, 3 runs (48 to 102 atoms): 43 to 170 s each on 16 vCPUs (Intel Xeon)."]}